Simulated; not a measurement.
{"formula": "CsAgThSe3", "space_group": "Cmcm", "property": "Bader charges", "method": {"name": "r²SCAN+rVV10, with Bader's analysis of the density", "program": "our DFT code", "known_error": "In our tests on over 100 crystals, our DFT code's and VASP's mean charges of an element differed by 0.01 e in the median, and by about 0.3 e at most, in perchlorates, where our DFT code's match a calculation with all the electrons."}, "notes": ["Sites are numbered by element in the order of the structure's list, and are given only where an element's atoms differ by 0.05 e or more.", "A Bader charge is not an oxidation state: in a salt it's usually smaller, and in an alloy it also counts how the atoms share the space.", "Our own script averages the atoms' charges, and gives any maximum of the density on a bond between two like atoms of a non-metal or metalloid to those atoms.", "The values leave out spin–orbit coupling.", "The remaining notes are on the crystal's structure and ground state.", "r²SCAN+rVV10 puts Cu's and Ag's filled d levels too high, so such a compound's gap is typically 0.6 to 1.1 eV too narrow, and can close."], "values": {"mean_charges_e": {"Cs": 0.8, "Ag": 0.16, "Th": 2.23, "Se": -1.06}, "charges_of_unlike_sites_e": {"Se1": -1.02, "Se2": -1.08}, "mean_basin_volumes_Å3": {"Cs": 37.4, "Ag": 21.2, "Th": 21.8, "Se": 35.5}}, "structure": {"cell": {"a": 4.327, "b": 15.587, "c": 11.078}, "sites": [["Cs", "4c", 0, 0.2554, 0.25], ["Ag", "4c", 0, 0.54, 0.25], ["Th", "4a", 0, 0, 0], ["Se", "4c", 0, 0.9387, 0.25], ["Se", "8f", 0, 0.3767, 0.5443]], "relaxed_in": "r²SCAN+rVV10", "starting_structure": "a guess, made by putting other elements into another crystal's structure, and relaxing or resizing it with learned potentials"}, "ground_state": {"method": "r²SCAN+rVV10", "program": "our DFT code", "energy_above_hull_meV_per_atom": 0, "magnetic_order": "none"}, "run_times": {"this_property": ["Our DFT code, r²SCAN+rVV10 single point with Bader charges (12 atoms, 120 k-points): 46 s on 4 vCPUs (Intel Xeon)."]}}